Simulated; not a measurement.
{"material": "P6₃/mmc WSe₂(0001) on R-3 CrI₃(0001)", "family": "junctions of semiconductors and insulators", "design": {"substrate": "CrI3", "film": "WSe2", "fit": 1}, "method": "One abrupt interface between two stoichiometric slabs in vacuum, at 0 K, with the film strained to the substrate. Indices are on the axes of each space group's standard setting. Each crystal was relaxed beforehand in r²SCAN+rVV10 in VASP. The learned potential PET-MAD ranked its faces and endings, and with D3 chose the arrangement, and but for magnetic metals and some other magnets set the film's thinning and inner displacements and each slab's far face, which DFT holds as they are. r²SCAN+rVV10 in our DFT code (PAW, 480 eV, dipole correction) relaxed up to 6 Å on each side of the interface, and the same atoms of each slab alone, for up to three pairs of endings. The values are those of the pair with the highest work of separation less the cost of its two cuts, which is the potential's less what the bare slabs gain in DFT. Band edges are those of the unstrained bulk crystals in HSE06, plus any spin–orbit shift from r²SCAN in VASP, lined up by the atoms' potentials in each slab's middle, and followed to the interface along any field there.", "check_against_measurements": {"summary": "The valence offsets were compared with published measurements on 103 pairs, whatever face was measured, and the conduction offsets on 40, many of them derived from measured gaps. They were 0.91 and 0.93 eV off (root mean square). Half of the valence offsets were within 0.38 eV, but 19 missed by over 1 eV, and the worst by 3.9 eV. Sorted afterwards, those with a face that is said to be made neutral by a partly filled plane, or with a warning of a field, did no better than predicting no change, and those with a gap of over 6 eV were about 1.2 eV off. The work and the dipole are unchecked. About a fifth of the library was added after this comparison: most of its magnets, ordered alloys and semimetals, every crystal of over 24 atoms, and those with Pr, Nd or a noble gas.", "properties": {"valence offset": {"bar": "missed, with a mean error in a change of 0.92 eV, against a bar of 0.35 and 1.76 for predicting no change", "least_change_taken_as_resolved": "0.95 eV"}, "conduction offset": {"bar": "missed, with a mean error in a change of 0.70 eV, against a bar of 0.35 and 1.42 for predicting no change", "least_change_taken_as_resolved": "0.95 eV"}}}, "known_limit": "Our DFT code often warns that a k-mesh, which is shifted off Γ, lacks the crystal's symmetry. For 107 bulk crystals with that warning, the HSE06 gaps were within 0.1 eV of VASP's. Its effect on the slabs is untested.", "warnings": ["HSE06 can miss a magnet's gap by over 1 eV. It makes those of iron(III)'s and chromium(III)'s oxides too wide, and those of manganese(II)'s compounds too narrow.", "Nothing tests how far the two crystals would react in time, or whether this interface could be grown. Other faces, endings or oxygen contents can give very different values."], "substrate": {"formula": "CrI3", "space_group": "R-3", "lattice_lengths_A": [6.891, 6.891, 19.985], "face": "(0001)", "cells_in_the_ending": 1, "outer_planes_before_relaxing": "I₃, Cr₂ at 1.6 Å", "on_the_relaxed_bare_face": "each element's outermost atom lies at a depth of 0.0 Å for I and 1.6 Å for Cr", "hse06_gap_eV": 1.48, "r2scan_rvv10_gap_without_spin_orbit_coupling_eV": 1.33, "spin_orbit_coupling_included": true, "bare_ionisation_energy_eV": 5.97, "bare_electron_affinity_eV": 4.49}, "film": {"formula": "WSe2", "space_group": "P6_3/mmc", "lattice_lengths_A": [3.299, 3.299, 13.083], "face": "(0001)", "cells_in_the_ending": 1, "outer_planes_before_relaxing": "Se, W at 1.7 Å", "on_the_relaxed_bare_face": "each element's outermost atom lies at a depth of 0.0 Å for Se and 1.6 Å for W", "note": "The lattice lengths are the unstrained crystal's, and the bare levels the strained film's.", "hse06_gap_eV": 1.42, "r2scan_rvv10_gap_without_spin_orbit_coupling_eV": 1.12, "spin_orbit_coupling_included": true, "bare_ionisation_energy_eV": 5.33, "bare_electron_affinity_eV": 3.91}, "fit": "4 cells of WSe₂(0001) on 1 of CrI₃(0001), with [2-1-10] along [11-20], in 41.1 Å² and 80 atoms; the film is strained by +4.4% and +4.4% in the plane and −2.0% along its normal", "values": {"valence_offset_eV": 0.62, "conduction_offset_eV": 0.56, "work_of_separation_J_per_m2": 0.25, "shortest_distance_across_A": 3.8, "interface_dipole_eV": -0.01, "alignment": "staggered (type II), with the lower conduction edge in CrI₃ and the higher valence edge in WSe₂"}, "standard_errors": {}, "definitions": {"valence_offset_eV": "The film's valence edge less the substrate's.", "conduction_offset_eV": "The film's conduction edge less the substrate's.", "work_of_separation_J_per_m2": "The energy to part the interface into two relaxed slabs, with the film still strained.", "shortest_distance_across_A": "The shortest distance between an atom of the substrate and one of the film.", "interface_dipole_eV": "How far joining raises the film's levels against the substrate's, from where a common vacuum level puts them."}, "search": ["the learned potential PET-MAD, with D3's dispersion, relaxed 32 placings, and has a work of separation of 0.23 J/m² for this one", "CrI₃ ends, before relaxing and in one cell of its face, in I₃, Cr₂ at 1.6 Å", "WSe₂ ends, before relaxing and in one cell of its face, in Se, W at 1.7 Å", "the potential has no spin, and was given Al in place of Cr", "in the search, magnetic CrI₃ kept its bulk's structure throughout"], "other_endings": [], "bonding": "shortest distance across 3.80 Å (Se–I, the film's atom first); contacts within 1.17 times their covalent radii and 0.7 Å of both atoms' shortest: none", "magnetism": ["bulk CrI₃ is ferromagnetic, with 3.2 µB on Cr and 3.0 µB for each formula unit, which came lowest from 8 collinear starts in VASP's r²SCAN before it was relaxed, by 2 meV for each magnetic atom; longer and non-collinear orders weren't tried, and the real crystal's may differ", "in our DFT code's spheres, which differ from VASP's, its magnetic atoms nearest the interface have 3.1 µB on Cr, against 3.1 µB on Cr at the bare face; inside the slab they have 3.1 µB on Cr", "CrI₃'s spin–orbit shifts are for one arbitrary direction of its spins", "with spins started as in the bulk, the joined cell has 24.0 µB, and its parts 24.0"], "moments_of_the_structures_atoms_bohr_magnetons": [-0.07, -0.07, -0.07, 3.07, 3.06, -0.07, -0.07, -0.07, -0.07, -0.07, -0.07, 3.07, 3.07, -0.07, -0.07, -0.07, -0.07, -0.07, -0.07, 3.07, 3.07, -0.07, -0.07, -0.07, -0.07, -0.07, -0.07, 3.07, 3.07, -0.07, -0.07, -0.07, 0.0, 0.0, -0.0, 0.0, 0.0, -0.0, 0.0, -0.0, -0.0, 0.0, -0.0, -0.0, 0.0, 0.0, -0.0, 0.0, 0.0, -0.0, 0.0, -0.0, -0.0, -0.0, -0.0, -0.0, 0.0, 0.0, -0.0, 0.0, -0.0, 0.0, 0.0, -0.0, -0.0, -0.0, -0.0, -0.0, 0.0, 0.0, -0.0, 0.0, -0.0, -0.0, 0.0, -0.0, -0.0, -0.0, -0.0, -0.0], "structure": {"cell_A": [[6.891, 0.0, 0.0], [3.446, 5.968, 0.0], [0.0, 0.0, 64.0]], "symbols": "I I I Cr Cr I I I I I I Cr Cr I I I I I I Cr Cr I I I I I I Cr Cr I I I Se W Se Se W Se Se W Se Se W Se Se W Se Se W Se Se W Se Se W Se Se W Se Se W Se Se W Se Se W Se Se W Se Se W Se Se W Se Se W Se", "substrate_atoms": 32, "positions_from_the_learned_potential_A": [[2.23, 0.1, 7.24], [2.42, 3.98, 7.24], [5.69, 1.88, 7.24], [3.45, 1.99, 8.8], [6.89, 0.0, 8.81], [1.22, 1.89, 10.37], [4.47, 3.97, 10.37], [4.65, 0.11, 10.37], [9.12, 4.08, 13.91], [5.87, 2.0, 13.91], [5.69, 5.86, 13.91], [3.45, 5.97, 15.46], [6.89, 3.98, 15.47], [8.11, 5.86, 17.03], [7.92, 1.98, 17.03], [4.65, 4.09, 17.03], [5.68, 2.09, 20.57], [2.42, 0.01, 20.57], [2.24, 3.87, 20.57], [6.89, 3.98, 22.12], [3.45, 1.99, 22.14], [4.66, 3.88, 23.69], [7.92, 5.96, 23.69], [8.1, 2.1, 23.69], [2.23, 0.1, 27.23], [2.42, 3.98, 27.23], [5.69, 1.88, 27.23], [3.45, 1.99, 28.79], [6.89, 0.0, 28.8], [1.22, 1.89, 30.35], [4.47, 3.97, 30.35], [4.65, 0.11, 30.35], [8.61, 4.88, 56.76], [3.44, 5.87, 55.14], [8.61, 4.88, 53.52], [3.43, 5.88, 50.18], [8.6, 4.88, 48.56], [3.43, 5.88, 46.94], [8.6, 4.88, 43.77], [3.43, 5.88, 42.15], [8.6, 4.89, 40.53], [3.44, 5.91, 37.19], [8.61, 4.92, 35.58], [3.44, 5.91, 33.95], [5.17, 4.88, 56.76], [6.89, 5.87, 55.14], [5.16, 4.88, 53.52], [6.88, 5.88, 50.18], [5.16, 4.88, 48.56], [6.88, 5.88, 46.94], [5.16, 4.88, 43.77], [6.88, 5.88, 42.15], [5.16, 4.89, 40.53], [6.88, 5.91, 37.19], [5.16, 4.91, 35.58], [6.88, 5.91, 33.96], [6.89, 1.9, 56.76], [1.72, 2.89, 55.14], [6.89, 1.9, 53.52], [1.71, 2.89, 50.18], [6.88, 1.9, 48.56], [1.71, 2.89, 46.94], [6.88, 1.9, 43.77], [1.71, 2.9, 42.15], [6.88, 1.9, 40.53], [1.72, 2.93, 37.19], [6.89, 1.93, 35.57], [1.72, 2.94, 33.96], [3.44, 1.9, 56.76], [5.16, 2.89, 55.14], [3.44, 1.9, 53.52], [5.15, 2.89, 50.18], [3.43, 1.9, 48.56], [5.16, 2.89, 46.94], [3.43, 1.9, 43.77], [5.16, 2.9, 42.15], [3.43, 1.9, 40.53], [5.16, 2.92, 37.19], [3.44, 1.93, 35.58], [5.17, 2.92, 33.96]], "relaxed_positions_A": [[2.23, 0.1, 7.24], [2.42, 3.98, 7.24], [5.69, 1.88, 7.24], [3.45, 1.99, 8.8], [6.89, 0.0, 8.81], [1.22, 1.89, 10.37], [4.47, 3.97, 10.37], [4.65, 0.11, 10.37], [9.12, 4.08, 13.91], [5.87, 2.0, 13.91], [5.69, 5.86, 13.91], [3.45, 5.97, 15.46], [6.89, 3.98, 15.47], [8.11, 5.86, 17.03], [7.92, 1.98, 17.03], [4.65, 4.09, 17.03], [5.68, 2.09, 20.57], [2.42, 0.01, 20.57], [2.24, 3.87, 20.57], [6.89, 3.98, 22.12], [3.45, 1.99, 22.14], [4.66, 3.88, 23.69], [7.92, 5.96, 23.69], [8.1, 2.1, 23.69], [2.23, 0.1, 27.23], [2.42, 3.98, 27.23], [5.68, 1.88, 27.23], [3.45, 1.99, 28.79], [6.89, -0.0, 28.79], [1.21, 1.87, 30.36], [4.46, 3.98, 30.36], [4.66, 0.12, 30.36], [8.61, 4.89, 56.69], [3.44, 5.88, 55.07], [8.61, 4.89, 53.46], [3.43, 5.88, 50.11], [8.6, 4.89, 48.49], [3.43, 5.88, 46.87], [8.6, 4.89, 43.7], [3.44, 5.89, 42.08], [8.6, 4.89, 40.46], [3.44, 5.91, 37.2], [8.61, 4.92, 35.58], [3.44, 5.91, 33.96], [5.17, 4.89, 56.69], [6.89, 5.88, 55.07], [5.17, 4.89, 53.46], [6.88, 5.88, 50.11], [5.16, 4.89, 48.49], [6.88, 5.88, 46.87], [5.16, 4.89, 43.7], [6.88, 5.89, 42.08], [5.16, 4.89, 40.46], [6.88, 5.91, 37.2], [5.16, 4.91, 35.58], [6.88, 5.91, 33.96], [6.89, 1.9, 56.69], [1.72, 2.9, 55.07], [6.89, 1.9, 53.46], [1.71, 2.9, 50.11], [6.88, 1.91, 48.49], [1.71, 2.9, 46.87], [6.88, 1.91, 43.7], [1.71, 2.9, 42.08], [6.88, 1.91, 40.46], [1.72, 2.93, 37.2], [6.89, 1.93, 35.58], [1.72, 2.94, 33.96], [3.44, 1.9, 56.69], [5.17, 2.9, 55.07], [3.44, 1.9, 53.46], [5.16, 2.9, 50.11], [3.43, 1.91, 48.49], [5.16, 2.9, 46.87], [3.43, 1.91, 43.7], [5.16, 2.9, 42.08], [3.43, 1.91, 40.46], [5.16, 2.92, 37.2], [3.44, 1.93, 35.58], [5.17, 2.92, 33.96]], "largest_force_eV_per_A": 0.03}, "run_times": ["structure search with the learned potential PET-MAD and D3 (80 atoms): 85 s on 16 vCPUs (Intel Xeon).", "r²SCAN+rVV10 potentials and edges of a bulk crystal in our DFT code, 2 runs (6 to 8 atoms): 6 to 17 s each on 16 vCPUs (AMD EPYC).", "HSE06 band edges of a bulk crystal in our DFT code, 2 runs (6 to 8 atoms): 15 to 21 s each on 16 vCPUs (AMD EPYC).", "r²SCAN+rVV10 relaxation of a slab in our DFT code, 3 runs (32 to 80 atoms): 84 to 819 s each on 16 vCPUs (AMD EPYC, Intel Xeon).", "r²SCAN+rVV10 single point of a slab in our DFT code, 3 runs (32 to 80 atoms): 48 to 426 s each on 16 vCPUs (AMD EPYC, Intel Xeon)."]}